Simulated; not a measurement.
{"property": "nucleation of a metal on a surface: a small cluster, flat against heaped", "metal": "Zn", "atoms": 2, "substrate": "Rh(111)", "series": ["Zn clusters on Rh(111), by the number of atoms", "Clusters of 2 atoms on Rh(111), by the metal", "Clusters of 2 Zn atoms, by the substrate"], "slab": "The slab was cut from the bulk crystal, and its lowest 32 atoms are held. Its cell has 64 atoms.", "method": "Plane-wave PAW DFT, with a dipole correction, a 3×3 k-mesh and 0.15 eV of Gaussian smearing, from which the energies are extrapolated to none. PBEsol (cutoff 420 eV) chose the structures. r²SCAN+rVV10 (450 eV) and RPBE (420 eV) relaxed those again wherever they give a value, with no wider search. Each of these has its own lattice constant. In the DFT code each final energy had a search for lower electronic states with collinear spins, which doesn't try every magnetic order. There is no spin–orbit, zero-point or thermal term, and no vibrations were calculated. The free atom is in each method's lowest state, which needn't be the real atom's.", "search": "The learned potentials PET-MAD-S v1.6.0 and PET-OMat-S v1.0.0 (with D3) relaxed 200 random, grown and altered starts, and any that split or came within 4.3 Å of its periodic image was dropped. PBEsol at 420 eV on a 2×2 k-mesh shifted off Γ began to relax 10 of their low structures, and went on with 7, of which 4 had the full settings. A potential also chose some of the relaxations' steps, but every structure here ends on DFT's own forces (at most 0.06 eV/Å, or 0.08 in the other relaxed methods).", "definitions": "A cluster is heaped if an atom sits on top of others, or stands over 1.2 Å above one and clearly further from the slab, so an upright one counts. Any other is called flat, and can be tilted, puckered or even three-dimensional. Either may be a saddle. One under which a bond of the slab has parted counts apart, as reacted. Reactions, alloying and defects weren't searched for. But for their difference, the energies are of the lower of flat and heaped, and a positive binding is a gain.", "known_errors": "This method missed our own marks against measurements. In r²SCAN+rVV10, dimers' binding on metals had a median error of 47% (0.09 eV; always guessing the measured median gives 34%), too strong in 6 of 14, with the right sign in 10 of 11 changes over 0.1 eV. Lone atoms' binding, nearly all on metals, had a median error of 26% (0.53 eV; always guessing the measured median gives 15%), too strong in 21 of 26, with the right sign in 48 of 62 changes over 0.1 eV. Whether the flat cluster of six is the lower gave the observed wetting in 50 of 59 pairs, and wrongly said 'wets' in 9 and 'does not wet' in 0, while guessing that metals alone are wetted gets 50. No nitride, silica or passivated face was among these. A search of twice the effort from another seed, on 25 random pairs of this sort, ended over 0.1 eV lower for 8 of 129 structures and as much higher for 1 (by at most 1.2 eV, or 11% of that one's binding against free atoms). It found 6 forms that the first hadn't, and missed 3. With a denser mesh (and a metal one layer thicker) or a wider sheet, the binding per atom of 12 clusters of four against free atoms moved by at most 0.09 eV (2%). Heaped less flat moved by at most 0.11 eV (10% of its mean size), but for one case whose new search missed the lowest heap, by 2.0 eV.", "doubts": ["Some of these results are doubtful; see the notes after them."], "energies_eV": {"heaped less flat, for the whole cluster (positive if flat is lower)": {"PBEsol": 1.43, "r²SCAN+rVV10": 1.52, "RPBE": 0.93}, "binding per atom, against lone adatoms": {"PBEsol": 0.03, "r²SCAN+rVV10": 0.05, "RPBE": 0.01}, "binding of the last atom, against a lone adatom": {"PBEsol": 0.07, "r²SCAN+rVV10": 0.09, "RPBE": 0.03}, "energy per atom over the bulk metal": {"PBEsol": -0.45, "r²SCAN+rVV10": -0.46, "RPBE": -0.51}, "binding per atom, against free atoms": {"PBEsol": 2.04, "r²SCAN+rVV10": 2.15, "RPBE": 1.25}}, "agreement_on_the_sign": {"heaped less flat, for the whole cluster (positive if flat is lower)": "all 3 methods agree", "binding per atom, against lone adatoms": "too close to tell, as a value is within 0.04 eV of zero"}, "structures_in_PBEsol": {"surface_cell_ang": [[10.69, 0.0], [5.35, 9.26]], "flat": {"shape": "a line", "raised_atoms": 0, "distances_between_neighbours_ang": [2.72], "each_atom's_nearest_in_the_slab_ang": ["Rh 2.49, Rh 2.49, Rh 2.53", "Rh 2.49, Rh 2.49, Rh 2.53"], "heights_over_the_clean_slab's_highest_atom_but_H_ang": [1.96, 1.96], "largest_move_of_a_slab_atom_but_H_ang": 0.06, "bader_charge_e": 0.58, "atoms'_Hirshfeld_moments_muB": [0.0, 0.0], "moment_of_the_cell_muB": 0.0, "work_function_eV": 4.6, "binding_within_the_cluster_lifted_off_and_frozen_eV": 0.11, "binding_of_that_frozen_cluster_to_the_slab_eV": 3.96, "distance_to_its_periodic_image_ang": 8.0, "atoms_from_its_middle_ang": ["Zn -0.68 -1.18 0.00", "Zn 0.68 1.18 0.00"], "nearest_slab_atoms_ang": ["Rh 2.03 1.97 -1.93", "Rh -0.69 -2.75 -1.93", "Rh 0.69 -0.40 -1.93", "Rh -2.08 -0.35 -1.94", "Rh -0.73 1.98 -1.94"]}, "heaped": {"shape": "a line", "raised_atoms": 1, "distances_between_neighbours_ang": [2.46], "each_atom's_nearest_in_the_slab_ang": ["Rh 4.65", "Rh 2.50, Rh 2.50, Rh 2.50"], "heights_over_the_clean_slab's_highest_atom_but_H_ang": [4.4, 1.94], "largest_move_of_a_slab_atom_but_H_ang": 0.06, "bader_charge_e": 0.45, "atoms'_Hirshfeld_moments_muB": [0.0, 0.0], "moment_of_the_cell_muB": 0.0, "work_function_eV": 4.11, "binding_within_the_cluster_lifted_off_and_frozen_eV": -0.01, "binding_of_that_frozen_cluster_to_the_slab_eV": 2.66, "distance_to_its_periodic_image_ang": 10.7, "atoms_from_its_middle_ang": ["Zn -0.02 0.00 1.23", "Zn 0.02 0.00 -1.23"], "nearest_slab_atoms_ang": ["Rh 1.40 0.79 -3.15", "Rh 0.02 -1.60 -3.15", "Rh -1.36 0.79 -3.15"]}}, "lone_adatom": {"binding_against_the_free_atom_eV": {"PBEsol": 2.0, "r²SCAN+rVV10": 2.1, "RPBE": 1.24}, "in_PBEsol": {"each_atom's_nearest_in_the_slab_ang": ["Rh 2.49, Rh 2.49, Rh 2.49"], "heights_over_the_clean_slab's_highest_atom_but_H_ang": [1.93], "largest_move_of_a_slab_atom_but_H_ang": 0.06, "bader_charge_e": 0.34, "atoms'_Hirshfeld_moments_muB": [0.0], "moment_of_the_cell_muB": 0.0, "work_function_eV": 4.84}}, "free_atom's_unpaired_electrons": {"PBEsol": 0.0, "r²SCAN+rVV10": 0.0, "RPBE": 0.0}, "bulk_metal_cohesive_energy_eV": {"PBEsol": 1.58, "r²SCAN+rVV10": 1.69, "RPBE": 0.74}, "clean_slab_in_PBEsol": {"work_function_eV": 5.29}, "notes_on_the_results": {"doubts": ["The clean slab is magnetic in r²SCAN+rVV10, which may be an artefact, and the energies there include whatever of that magnetism the metal quenches."]}, "run_times": ["search for a cluster's structures on the learned potential PET-MAD-S v1.6.0, 2 runs (65 to 66 atoms): 129 to 251 s each on 8 vCPUs (AMD EPYC).", "search for a cluster's structures on the learned potential PET-OMat-S v1.0.0, 2 runs (65 to 66 atoms): 70 to 218 s each on 8 vCPUs (AMD EPYC).", "PBEsol points of a first look at a cluster (first steps chosen on PET-MAD-S v1.6.0, corrected to them), in the DFT code, 9 runs (65 to 66 atoms): 16 to 17 s each on one H100.", "PBEsol points of a first look at a cluster (first steps chosen on PET-OMat-S v1.0.0, corrected to them), in the DFT code, 5 runs (65 to 66 atoms): 15 to 19 s each on one H100.", "PBEsol points that relax a cluster, with the search for lower states (first steps chosen on PET-MAD-S v1.6.0, corrected to them), in the DFT code, 6 runs (65 to 66 atoms): 27 to 30 s each on one H100.", "r²SCAN+rVV10 points that relax a cluster, with the search for lower states (first steps chosen on PET-MAD-S v1.6.0, corrected to them), in the DFT code, 3 runs (65 to 66 atoms): 33 to 74 s each on one H100.", "RPBE points that relax a cluster, with the search for lower states (first steps chosen on PET-MAD-S v1.6.0, corrected to them), in the DFT code, 3 runs (65 to 66 atoms): 28 to 29 s each on one H100.", "PBEsol single points of a cluster lifted off its slab, with the search for lower states, in the DFT code, 2 runs (2 atoms): 8 to 11 s each on one H100.", "r²SCAN+rVV10 relaxation of a bulk metal in the DFT code, 2 runs (1 to 2 atoms): 9 to 10 s each on 8 vCPUs (AMD EPYC).", "r²SCAN+rVV10 relaxation of a clean slab (64 atoms): 2,355 s on 16 vCPUs (Intel Xeon).", "PBEsol relaxation of a bulk metal in the DFT code, 2 runs (1 to 2 atoms): 8 s each on 8 vCPUs (AMD EPYC).", "PBEsol relaxation of a clean slab, 2 runs (64 atoms): 54 to 600 s each on 16 vCPUs (AMD EPYC, Intel Xeon).", "test of whether clusters break a slab's bonds, on the learned potential PET-MAD-S v1.6.0 (68 atoms): 83 s on 4 vCPUs (AMD EPYC).", "test of whether clusters break a slab's bonds, on the learned potential PET-OMat-S v1.0.0 (68 atoms): 57 s on 4 vCPUs (AMD EPYC).", "RPBE relaxation of a bulk metal in the DFT code, 2 runs (1 to 2 atoms): 8 s each on 8 vCPUs (AMD EPYC).", "RPBE relaxation of a clean slab, 2 runs (64 atoms): 99 to 563 s each on 16 vCPUs (Intel Xeon).", "PBEsol single point of a clean slab, with the search for lower states, in the DFT code (64 atoms): 215 s on 16 vCPUs (AMD EPYC).", "PBEsol states of a free atom in the DFT code (1 atoms): 11 s on 8 vCPUs (AMD EPYC).", "r²SCAN+rVV10 single point of a clean slab, with the search for lower states, in the DFT code (64 atoms): 660 s on 16 vCPUs (Intel Xeon).", "r²SCAN+rVV10 states of a free atom in the DFT code (1 atoms): 23 s on 8 vCPUs (AMD EPYC).", "RPBE single point of a clean slab, with the search for lower states, in the DFT code (64 atoms): 934 s on 16 vCPUs (Intel Xeon).", "RPBE states of a free atom in the DFT code (1 atoms): 7 s on 8 vCPUs (AMD EPYC)."]}